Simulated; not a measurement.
{"series": "Adsorption of the hydrogen halides on GaN(0001), with three Cl for every four top Ga atoms", "what_changes": "the halogen", "about": "These values are gathered from the members' own records, and the series may have further members that aren't given here. A pair of members is compared in the methods that have both. The methods disagree on it if two put it in opposite orders, each by more than any stated margin, and it's otherwise too close to tell if one is within that margin. Signs are counted likewise. A percentage is null where the mean size is within the margin. Agreement between methods doesn't show that they're right.", "quantities": [{"quantity": "adsorption energy, in eV", "methods_and_checks": ["Plane-wave PAW DFT, with one adsorbate in a periodic slab's cell. A learned potential proposed the poses, r²SCAN+rVV10 relaxed the best, and the other functionals took its lowest structure, which they relaxed again on metals and left as it was elsewhere, so another form may be lower in them. Each value is for the lowest structure found in which the adsorbate stays whole, counted from the clean slab and the free adsorbate, and is negative for binding. A member that reacted in every start, or in effect in its lowest structure, is missing. Reactions weren't searched for and no barrier was calculated, so a member with no remark on a lower product may be only metastable too. Members can also differ in their cell, as each one's coverage shows, and unlike surfaces in their slab's thickness and in how fully they're ended."], "members": [{"member": "HF", "note": "1.0 per nm²; F bonded to the surface's Ga at 1.96 Å, hydrogen-bonded; its class is unchecked against measurements; its own record has a doubt", "r²SCAN+rVV10": -0.53, "rev-vdW-DF2": -0.28, "RPBE-D3": -0.15, "HSE06-D3": -0.39, "ωB97M-V": -0.43}, {"member": "HCl", "note": "1.0 per nm²; hydrogen-bonded; its class is unchecked against measurements", "r²SCAN+rVV10": -0.2, "rev-vdW-DF2": -0.17, "RPBE-D3": -0.18, "HSE06-D3": -0.22, "ωB97M-V": -0.19}, {"member": "HBr", "note": "1.0 per nm²; no bond to the surface; its class is unchecked against measurements", "r²SCAN+rVV10": -0.2, "rev-vdW-DF2": -0.18, "RPBE-D3": -0.19, "HSE06-D3": -0.24, "ωB97M-V": -0.2}], "agreement": {"margin": 0.05, "all methods": {"on_each_member's_sign": {"agree": 3, "disagree": 0}, "on_each_pair's_order": {"agree": 0, "disagree": 0, "too_close_to_tell": 3}}, "rev-vdW-DF2 against r²SCAN+rVV10": {"on_each_member's_sign": {"agree": 3, "disagree": 0}, "on_each_pair's_order": {"agree": 2, "disagree": 0, "too_close_to_tell": 1}, "mean_difference": 0.1, "mean_absolute_difference_as_percent_of_the_mean_size": 32.3, "mean_absolute_difference_in_changes_between_members_as_percent_of_their_mean_size": 69.7}, "RPBE-D3 against r²SCAN+rVV10": {"on_each_member's_sign": {"agree": 3, "disagree": 0}, "on_each_pair's_order": {"agree": 0, "disagree": 0, "too_close_to_tell": 3}, "mean_difference": 0.137, "mean_absolute_difference_as_percent_of_the_mean_size": 44.1, "mean_absolute_difference_in_changes_between_members_as_percent_of_their_mean_size": 112.1}, "HSE06-D3 against r²SCAN+rVV10": {"on_each_member's_sign": {"agree": 3, "disagree": 0}, "on_each_pair's_order": {"agree": 2, "disagree": 0, "too_close_to_tell": 1}, "mean_difference": 0.0267, "mean_absolute_difference_as_percent_of_the_mean_size": 21.5, "mean_absolute_difference_in_changes_between_members_as_percent_of_their_mean_size": 54.5}, "ωB97M-V against r²SCAN+rVV10": {"on_each_member's_sign": {"agree": 3, "disagree": 0}, "on_each_pair's_order": {"agree": 2, "disagree": 0, "too_close_to_tell": 1}, "mean_difference": 0.0367, "mean_absolute_difference_as_percent_of_the_mean_size": 11.8, "mean_absolute_difference_in_changes_between_members_as_percent_of_their_mean_size": 30.3}}}]}